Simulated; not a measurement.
{"property": "nucleation of a metal on a surface: a small cluster, flat against heaped", "metal": "Mn", "atoms": 2, "substrate": "bare InP(110)", "series": ["Mn clusters on bare InP(110), by the number of atoms", "Clusters of 2 atoms on bare InP(110), by the metal", "Clusters of 2 Mn atoms, by the substrate"], "slab": "The slab was cut from the bulk crystal, with 5 atomic layers and a bare, relaxed back. The lowest 2 are held. Its cell has 60 atoms.", "method": "Plane-wave PAW DFT, with a dipole correction, a 2×2 k-mesh shifted off Γ and 0.03 eV of Gaussian smearing, from which the energies are extrapolated to none. r²SCAN+rVV10 (cutoff 510 eV) chose the structures. PBEsol (420 eV) and rev-vdW-DF2 (420 eV) relaxed those again wherever they give a value, with no wider search. All are on r²SCAN+rVV10's lattice. HSE06+D3(BJ) (420 eV) gives single points on r²SCAN+rVV10's structures. In the DFT code each final energy had a search for lower electronic states with collinear spins, which doesn't try every magnetic order. There is no spin–orbit, zero-point or thermal term, and no vibrations were calculated. The free atom is in each method's lowest state, which needn't be the real atom's.", "search": "The learned potentials PET-MAD-S v1.6.0 and PET-OMat-S v1.0.0 (with D3) and a third one relaxed 406 random, grown and altered starts, some of them as deep as the lone adatom, and any that split or came within 4.3 Å of its periodic image was dropped. r²SCAN+rVV10 at 450 eV on a 1×1 k-mesh shifted off Γ began to relax 27 of their low structures, and went on with 10, of which 3 had the full settings. A potential also chose some of the relaxations' steps, but every structure here ends on DFT's own forces (at most 0.06 eV/Å, or 0.08 in the other relaxed methods).", "definitions": "A cluster is heaped if an atom sits on top of others, or stands over 1.2 Å above one and clearly further from the slab, so an upright one counts. Any other is called flat, and can be tilted, puckered or even three-dimensional. Either may be a saddle. One under which a bond of the slab has parted counts apart, as reacted. Reactions, alloying and defects weren't searched for. But for their difference, the energies are of the lower of flat and heaped, and a positive binding is a gain.", "known_errors": "This method missed our own marks against measurements. In r²SCAN+rVV10, dimers' binding on metals had a median error of 47% (0.09 eV; always guessing the measured median gives 34%), too strong in 6 of 14, with the right sign in 10 of 11 changes over 0.1 eV. Lone atoms' binding, nearly all on metals, had a median error of 26% (0.53 eV; always guessing the measured median gives 15%), too strong in 21 of 26, with the right sign in 48 of 62 changes over 0.1 eV. Whether the flat cluster of six is the lower gave the observed wetting in 50 of 59 pairs, and wrongly said 'wets' in 9 and 'does not wet' in 0, while guessing that metals alone are wetted gets 50. No nitride, silica or passivated face was among these. A search of twice the effort from another seed, on 25 random pairs of this sort, ended over 0.1 eV lower for 8 of 129 structures and as much higher for 1 (by at most 1.2 eV, or 11% of that one's binding against free atoms). It found 6 forms that the first hadn't, and missed 3. With a denser mesh (and a metal one layer thicker) or a wider sheet, the binding per atom of 12 clusters of four against free atoms moved by at most 0.09 eV (2%). Heaped less flat moved by at most 0.11 eV (10% of its mean size), but for one case whose new search missed the lowest heap, by 2.0 eV.", "doubts": ["Some of these results are doubtful; see the notes after them."], "energies_eV": {"binding per atom, against lone adatoms": {"r²SCAN+rVV10": 0.1, "PBEsol": 0.36, "rev-vdW-DF2": 0.34, "HSE06+D3(BJ)": -0.05}, "binding of the last atom, against a lone adatom": {"r²SCAN+rVV10": 0.2, "PBEsol": 0.71, "rev-vdW-DF2": 0.69, "HSE06+D3(BJ)": -0.11}, "binding per atom, against free atoms": {"r²SCAN+rVV10": 2.6, "PBEsol": 3.15, "rev-vdW-DF2": 2.71, "HSE06+D3(BJ)": 2.16}}, "agreement_on_the_sign": {"binding per atom, against lone adatoms": "the methods disagree"}, "changes_of_form": ["Of the heaped structures that r²SCAN+rVV10 followed, 1 became flat and 3 fell apart. So the one that is given may be barely stable, or a saddle."], "reacted_over_the_lowest_intact_in_r²SCAN+rVV10_eV": -0.45, "structures_in_r²SCAN+rVV10": {"surface_cell_ang": [[12.49, 0.0], [0.0, 11.77]], "flat": {"shape": "a line", "raised_atoms": 0, "distances_between_neighbours_ang": [2.85], "each_atom's_nearest_in_the_slab_ang": ["P 2.50, P 2.58, P 2.62, P 2.67, In 2.78, In 2.84", "P 2.37, P 2.45"], "heights_over_the_clean_slab's_highest_atom_but_H_ang": [-0.65, 0.12], "largest_move_of_a_slab_atom_but_H_ang": 1.32, "bader_charge_e": 1.73, "atoms'_Hirshfeld_moments_muB": [4.1, -4.2], "moment_of_the_cell_muB": 0.0, "highest_filled_and_lowest_empty_level_on_the_mesh_from_the_vacuum_eV": [-5.01, -3.83], "binding_within_the_cluster_lifted_off_and_frozen_eV": 0.48, "binding_of_that_frozen_cluster_to_the_slab_eV": 4.72, "distance_to_its_periodic_image_ang": 10.4, "atoms_from_its_middle_ang": ["Mn 1.10 0.82 -0.39", "Mn -1.10 -0.82 0.39"], "nearest_slab_atoms_ang": ["P -2.89 -2.34 0.13", "P 1.17 -1.71 0.14", "P 1.08 3.25 0.19", "P -0.90 0.54 -2.05", "P 3.16 0.57 -2.07", "In -1.35 1.91 0.52", "In 1.04 -1.14 -2.35", "In 3.43 2.52 -0.37", "In -2.99 -1.01 -2.07", "In -0.82 -4.18 0.71"]}, "heaped": {"shape": "a line", "raised_atoms": 1, "distances_between_neighbours_ang": [2.59], "each_atom's_nearest_in_the_slab_ang": ["In 2.84", "P 2.54, P 2.58, P 2.59, In 2.81"], "heights_over_the_clean_slab's_highest_atom_but_H_ang": [2.38, 0.05], "largest_move_of_a_slab_atom_but_H_ang": 0.77, "bader_charge_e": 0.91, "atoms'_Hirshfeld_moments_muB": [5.0, -4.2], "moment_of_the_cell_muB": 0.0, "highest_filled_and_lowest_empty_level_on_the_mesh_from_the_vacuum_eV": [-3.79, -3.43], "binding_within_the_cluster_lifted_off_and_frozen_eV": 0.61, "binding_of_that_frozen_cluster_to_the_slab_eV": 3.06, "distance_to_its_periodic_image_ang": 10.9, "atoms_from_its_middle_ang": ["Mn 0.03 0.56 1.17", "Mn -0.03 -0.56 -1.17"], "nearest_slab_atoms_ang": ["P -0.03 0.61 -3.43", "P -2.02 -2.21 -1.29", "P 1.96 -2.20 -1.29", "In -0.03 2.25 -1.12", "In -0.02 -3.61 -1.94", "In -2.10 -0.90 -3.57", "In 2.04 -0.90 -3.57"]}, "reacted": {"shape": "a line", "distances_between_neighbours_ang": [2.71], "each_atom's_nearest_in_the_slab_ang": ["P 2.35, P 2.38, P 2.48", "P 2.31, P 2.38, P 2.55"], "heights_over_the_clean_slab's_highest_atom_but_H_ang": [-0.53, -1.31], "slab_bonds_parted": {"In–P": 2}, "largest_move_of_a_slab_atom_but_H_ang": 3.07, "bader_charge_e": 1.64, "atoms'_Hirshfeld_moments_muB": [4.1, -3.9], "moment_of_the_cell_muB": 0.0, "highest_filled_and_lowest_empty_level_on_the_mesh_from_the_vacuum_eV": [-4.64, -3.75], "distance_to_its_periodic_image_ang": 10.1, "atoms_from_its_middle_ang": ["Mn 1.22 0.45 0.39", "Mn -1.22 -0.45 -0.39"], "nearest_slab_atoms_ang": ["P -0.89 1.47 0.85", "P 3.13 1.68 0.98", "P -3.11 -1.47 -1.40", "P 0.99 -1.37 -1.27", "In -3.32 -0.19 1.41", "In -1.07 -3.08 -1.52", "In 0.96 -2.29 1.74", "In -1.01 2.82 -1.26"]}}, "states_in_HSE06+D3(BJ)": {"flat": {"moment_of_the_cell_muB": 0.0, "highest_filled_and_lowest_empty_level_on_the_mesh_from_the_vacuum_eV": [-5.15, -3.59]}, "heaped": {"moment_of_the_cell_muB": 0.0, "highest_filled_and_lowest_empty_level_on_the_mesh_from_the_vacuum_eV": [-3.76, -3.26]}, "clean slab": {"band_edges_from_the_vacuum_on_a_2x2_mesh_through_Gamma_eV": [-5.6, -3.9]}}, "lone_adatom": {"binding_against_the_free_atom_eV": {"r²SCAN+rVV10": 2.5, "PBEsol": 2.79, "rev-vdW-DF2": 2.37, "HSE06+D3(BJ)": 2.21}, "in_r²SCAN+rVV10": {"each_atom's_nearest_in_the_slab_ang": ["P 2.59, P 2.59, In 2.69, P 2.79"], "heights_over_the_clean_slab's_highest_atom_but_H_ang": [0.26], "largest_move_of_a_slab_atom_but_H_ang": 0.83, "bader_charge_e": 0.82, "atoms'_Hirshfeld_moments_muB": [4.6], "moment_of_the_cell_muB": 5.0, "highest_filled_and_lowest_empty_level_on_the_mesh_from_the_vacuum_eV": [-4.76, -3.73]}}, "free_atom's_unpaired_electrons": {"r²SCAN+rVV10": 5.0, "PBEsol": 5.0, "rev-vdW-DF2": 5.0, "HSE06+D3(BJ)": 5.0}, "clean_slab_in_r²SCAN+rVV10": {"band_edges_from_the_vacuum_on_a_2x2_mesh_through_Gamma_eV": [-5.41, -4.07]}, "notes_on_the_results": {"doubts": ["An atom of the flat cluster lies 0.7 Å below the slab's highest atom but H, and so in the surface or a hollow of it.", "The lone adatom is only metastable. A separate search found one that stretches or opens a bond of the surface, and is more strongly bound by 0.53 eV in r²SCAN+rVV10 (18% of its binding).", "With 2 Mn, a heaped structure that was about 0.8 eV lower on the rough settings didn't keep that form as it was relaxed further. So the heaped one that is left lies high, and the energies that would rest on it are left out.", "With 2 Mn a reacted structure lies lower in r²SCAN+rVV10, so the intact ones that the energies use are only metastable.", "The program questioned the state or energy of the heaped cluster in HSE06+D3(BJ) (dispersion_reference_change)."]}, "run_times": ["relaxations with a learned potential, and not DFT, 6 runs (61 to 62 atoms): 1 to 17 s each on one shared H100.", "search for a cluster's structures on the learned potential PET-MAD-S v1.6.0, 2 runs (61 to 62 atoms): 194 to 444 s each on 8 vCPUs (AMD EPYC).", "search for a cluster's structures on the learned potential PET-OMat-S v1.0.0, 2 runs (61 to 62 atoms): 150 to 386 s each on 8 vCPUs (AMD EPYC).", "r²SCAN+rVV10 points of a first look at a cluster, in the DFT code, 10 runs (61 to 62 atoms): 13 to 26 s each on one H100.", "r²SCAN+rVV10 points of a first look at a cluster (first steps chosen on PET-MAD-S v1.6.0, corrected to them), in the DFT code, 13 runs (61 to 62 atoms): 20 to 30 s each on one H100.", "r²SCAN+rVV10 points of a first look at a cluster (first steps chosen on PET-OMat-S v1.0.0, corrected to them), in the DFT code, 12 runs (61 to 62 atoms): 18 to 40 s each on one H100.", "r²SCAN+rVV10 points that relax a cluster, in the DFT code, 2 runs (61 to 62 atoms): 9 to 13 s each on one H100.", "r²SCAN+rVV10 points that relax a cluster (first steps chosen on PET-OMat-S v1.0.0, corrected to them), in the DFT code, 9 runs (61 to 62 atoms): 17 to 38 s each on one H100.", "r²SCAN+rVV10 points that relax a cluster (first steps chosen on PET-MAD-S v1.6.0, corrected to them), in the DFT code, 3 runs (61 to 62 atoms): 25 to 36 s each on one H100.", "r²SCAN+rVV10 points that relax a cluster, with the search for lower states, in the DFT code, 4 runs (61 to 62 atoms): 24 to 88 s each on one H100.", "r²SCAN+rVV10 points that relax a cluster, with the search for lower states (first steps chosen on PET-OMat-S v1.0.0, corrected to them), in the DFT code, 3 runs (61 to 62 atoms): 22 to 42 s each on one H100.", "search for a cluster's structures at the lone adatom's depth, on the learned potential PET-MAD-S v1.6.0, 3 runs (62 atoms): 85 to 89 s each on 16 vCPUs (AMD EPYC, Intel Xeon).", "search for a cluster's structures at the lone adatom's depth, on the learned potential PET-OMat-S v1.0.0, 3 runs (62 atoms): 71 to 87 s each on 16 vCPUs (AMD EPYC, Intel Xeon).", "PBEsol points that relax a cluster, with the search for lower states, in the DFT code (62 atoms): 25 s on one H100.", "rev-vdW-DF2 points that relax a cluster, with the search for lower states, in the DFT code (62 atoms): 27 s on one H100.", "HSE06+D3(BJ) single point of a cluster on its slab, with the search for lower states, in the DFT code, 3 runs (61 to 62 atoms): 35 to 41 s each on one H100.", "r²SCAN+rVV10 single points of a cluster lifted off its slab, with the search for lower states, in the DFT code, 2 runs (2 atoms): 13 s each on one H100.", "PBEsol points that relax a cluster, with the search for lower states (first steps chosen on PET-OMat-S v1.0.0, corrected to them), in the DFT code, 2 runs (61 to 62 atoms): 31 to 43 s each on one H100.", "rev-vdW-DF2 points that relax a cluster, with the search for lower states (first steps chosen on PET-OMat-S v1.0.0, corrected to them), in the DFT code, 2 runs (61 to 62 atoms): 25 to 114 s each on one H100.", "r²SCAN+rVV10 relaxation of a clean slab (60 atoms): 79 s on 16 vCPUs (AMD EPYC).", "test of whether clusters break a slab's bonds, on the learned potential PET-MAD-S v1.6.0 (64 atoms): 136 s on 4 vCPUs (Intel Xeon).", "test of whether clusters break a slab's bonds, on the learned potential PET-OMat-S v1.0.0 (64 atoms): 186 s on 4 vCPUs (AMD EPYC).", "drawing of a cluster's random starts, 14 runs (61 to 66 atoms): 2 to 4 s each on 4 vCPUs (AMD EPYC, Intel Xeon).", "PBEsol relaxation of a clean slab, 2 runs (60 atoms): 11 to 75 s each on 16 vCPUs (AMD EPYC).", "rev-vdW-DF2 relaxation of a clean slab, 2 runs (60 atoms): 16 to 112 s each on 16 vCPUs (AMD EPYC).", "r²SCAN+rVV10 single point of a clean slab, with the search for lower states, in the DFT code (60 atoms): 176 s on 16 vCPUs (Intel Xeon 6975P-C).", "r²SCAN+rVV10 states of a free atom in the DFT code (1 atoms): 39 s on 8 vCPUs (AMD EPYC).", "r²SCAN+rVV10 single point of a clean slab, for its band edges, in the DFT code (60 atoms): 10 s on one H200.", "PBEsol single point of a clean slab, with the search for lower states, in the DFT code (60 atoms): 40 s on 16 vCPUs (AMD EPYC).", "PBEsol states of a free atom in the DFT code (1 atoms): 10 s on 8 vCPUs (AMD EPYC).", "rev-vdW-DF2 single point of a clean slab, with the search for lower states, in the DFT code (60 atoms): 50 s on 16 vCPUs (AMD EPYC).", "rev-vdW-DF2 states of a free atom in the DFT code (1 atoms): 22 s on 8 vCPUs (AMD EPYC).", "HSE06+D3(BJ) single point of a clean slab, with the search for lower states, in the DFT code (60 atoms): 35 s on one H200.", "HSE06+D3(BJ) states of a free atom in the DFT code (1 atoms): 39 s on 8 vCPUs (Intel Xeon).", "HSE06+D3(BJ) single point of a clean slab, for its band edges, in the DFT code (60 atoms): 12 s on one H200."]}